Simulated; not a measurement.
{"formula": "Ra2PtScO6", "space_group": "Fm-3m", "property": "orbital make-up of the electronic states", "method": {"name": "r²SCAN, with Löwdin's projections of the states", "program": "our DFT code", "known_error": "In our tests on 61 crystals, our DFT code and VASP agreed within 0.05 eV on a centre and 1 point on a share nine times in ten, but another choice of orbitals often changes a share by 10 to 60% of itself, and typically moves a centre by 0.1 eV, or by 0.3 for an early metal's d and 0.7 for a metal's p."}, "notes": ["Our DFT code projects the states on free atoms' orbitals, made orthogonal by Löwdin's method, and our own script averages over energy, so counts and shares are approximate.", "A shell's centre is the mean energy of the middle 80% of its filled states, over all its element's atoms, and its marks are the means around their 10% and 90% points. Its count includes its share of the bonds, so a formally empty shell has one too.", "What a shell has below the lowest energy that is counted, as in the 2s bands of N, O and F, is left out, so its count can be short.", "Energies are from the Fermi level, and states are counted down to −12 eV. A shell may have gaps between its marks, so its centre is a mean and needn't be a level. Weight in a distant band can pull a mark far out, and the centre too.", "Densities of states are of both spins, and are converged to about 5%, except beside narrow peaks and in dips. Those at the Fermi level are averaged over about 0.1 eV, so beside a steep edge they take in its tail.", "The rest of the states lies in shells that aren't named, such as most elements' outer s, or in no orbital, as between the atoms. Most metals' empty p shells aren't projected on, so their neighbours' counts and shares take in part of that weight.", "The empty d shell of Ra is projected on for the shares, and not for the counts.", "The d shells of Ra and Sc are wide enough to take in part of the neighbours' states, so their weight in the filled states and at the Fermi level can be too high.", "These states are calculated without spin–orbit coupling, which would split Pt 5d.", "The remaining notes are on the crystal's structure and ground state.", "Nearly all the compounds of Ra from which the hull is built are copies of like elements' compounds, so a missing competing phase is likelier than usual.", "Without a U, r²SCAN can turn an insulating oxide or halide with moments into a metal.", "r²SCAN can give a metal moments that are too large, or that the real one lacks, and can choose the wrong order."], "caution": "The crystal's structure or ground state is in some doubt; see the notes after the results.", "structure": {"cell": {"a": 8.26}, "sites": [["Ra", "8c", 0.25, 0.25, 0.25], ["Pt", "4a", 0, 0, 0], ["Sc", "4b", 0.5, 0.5, 0.5], ["O", "24e", 0.2433, 0, 0]], "relaxed_in": "r²SCAN", "starting_structure": "a guess, made by putting other elements into another crystal's structure, with its cell estimated from like compounds, by learned potentials and a fit to DFT's volumes"}, "values": {"filled_shells": {"Pt 5d": {"electrons_per_atom": 7.4, "centre_eV": -4.48, "lower_mark_eV": -6.2, "upper_mark_eV": -0.4}, "Sc 3d": {"electrons_per_atom": 1.3, "centre_eV": -3.14, "lower_mark_eV": -6.8, "upper_mark_eV": -1.1}, "O 2p": {"electrons_per_atom": 5.1, "centre_eV": -2.54, "lower_mark_eV": -5.8, "upper_mark_eV": -0.7}}, "states_at_the_fermi_level_per_eV_per_atom": 0.5, "mean_states_per_eV_per_atom_in_ranges_from_the_fermi_level": {"−1.5 to 0 eV": 0.77, "−0.3 to 0 eV": 0.59, "0 to 0.3 eV": 0.33, "0 to 1.5 eV": 0.066}, "shares_at_the_fermi_level_percent": {"O 2p": 61, "Pt 5d": 31, "Ra 6d": 3, "Sc 3d": 1, "the rest": 4}, "states_at_the_fermi_level_per_eV_per_atom_of_its_element": {"Ra 6d": 0.077, "Pt 5d": 1.56, "Sc 3d": 0.052, "O 2p": 0.51}}, "ground_state": {"method": "r²SCAN", "program": "our DFT code", "energy_above_hull_meV_per_atom": 0, "magnetic_order": "ferromagnetic"}, "notes_on_the_results": {"notes": ["Within 1.5 eV of the Fermi level the density of states, per eV and atom and averaged over about 0.1 eV, is highest (1.28) at the lower end of that range. Within 1.5 eV of the Fermi level it is lowest (0.000) at +1.20 eV.", "The remaining notes are on the crystal's structure and ground state.", "The Pt ions lie on a symmetry axis and, by a rough count from the net moment, may have their d level partly filled. Uniform strains that split it led to no clearly lower state, but no run started from a Jahn–Teller distortion that alternates from ion to ion. So r²SCAN could have missed a gap that needs such a distortion, or an order of the orbitals or charges.", "Spin–orbit coupling takes the ground state's largest spin moment from 0.30 to 0.16 μB."]}, "run_times": {"this_property": ["Our DFT code, r²SCAN single point with density of states, 2 runs (10 atoms, 8×8×8 k-mesh, 14×14×14 k-mesh for the density of states, spin-polarised): 16 to 28 s each on 16 vCPUs (Intel Xeon).", "Of these, the runs added for the analysis of the shells (methods run: r²SCAN) used 4.3 vCPU-minutes.", "Of these, the runs added for the analysis of the Fermi level (methods run: r²SCAN) used 7.5 vCPU-minutes.", "A calculation may also rest on runs that weren't added for it."]}}